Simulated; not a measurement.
{"reaction": "Pt(acac)2 + NH3 → PtH(acac)2(NH2)", "what": "Oxidative addition in the gas: the metal inserts into the N–H bond of NH3.", "abbreviations": {"acac": "acetylacetonate, C5H7O2"}, "about": "One reaction of two uncharged molecules in the gas. The first is a precursor for atomic layer or chemical vapour deposition, a fragment of one or the product of its earlier exchanges, and the other a co-reactant, etchant, by-product or radical that it may meet. Such reactions run where doses overlap, and are only analogues of those on a surface. The reaction was listed by rule, so the same pair may react faster in another way, and its molecules may never have been made. Each is taken as a monomer, though some, such as BH3 and many of Al's, dimerise. Formulas show which atoms are joined, and no multiple bonds.", "method": {"program": "PySCF 2.15.1, in Gaussian basis sets with density fitting. Elements beyond Kr have scalar-relativistic core potentials, and lighter ones no relativity.", "search": "The learned potential OrbMol-v2 searched each molecule's shapes, conformers and spins. It sought the path from random guesses with the bonds half made, and by drawing the free molecules together, and followed each saddle down on both sides. Isomers of one complex are taken to interconvert freely.", "structures": "The lowest few forms of each molecule and the lowest path's saddles were relaxed in ωB97X-D3(BJ), in def2-TZVP with def2-SVP on C and H. So were that path's intermediates, and the reactants' complex and the deepest one where the potential binds them by over 34 kJ/mol, in one whole spin. That functional also gave the harmonic vibrations (by finite differences), the dipoles, the Mayer bond orders and the Hirshfeld charges, whose free atoms are spherical, spin-restricted Hartree–Fock ones.", "energies": "Single points on those structures in def2-TZVPD, with no counterpoise correction. ωB97M-V is the main method, and each molecule has the spin that is lowest in it. Open shells are unrestricted, and so is a singlet saddle, pair's complex or molecule with a partly filled d shell, where ωB97X-D3(BJ) finds that lower. Those states were tested for stability only in that functional, from which the others start. The d⁰ molecules of Cr, Ru and Os were tested too, unless a doubt says otherwise, but are taken as open shells only where all four functionals prefer that by 8 kJ/mol or more, since exact exchange favours it. Other singlet molecules are restricted and untested. r²SCAN has no exact exchange, and usually puts barriers too low. Spin–orbit coupling is left out, but for the levels of free O, OH and halogen atoms, which are from separate first-order PBE0 runs in our DFT code.", "thermal_terms": "Ideal gases at 1 bar, of rigid rotors with unscaled harmonic vibrations, each in one conformer. The entropy of modes under about 100 cm⁻¹ is damped by Grimme's formula. All the methods share these terms.", "rates": "Transition-state theory from the free reactants over each saddle, with Eckart's tunnelling. That is in series with their meeting, as hard spheres 5 Å across, and with the products' parting, by detailed balance with such a meeting (or for a single product, with its falling apart at kT/h). They're forward rates, in the limit of high pressure, with any complex in a steady state. An error of 10 kJ/mol changes one eightfold at 300 °C. The shared entropies' error can be tenfold too, and isn't in the spread."}, "known_errors": ["Against measurements on small molecules, ωB97M-V missed three of our five marks. Its reaction enthalpies are off by 7 kJ/mol on average (8%) in 27 cases with no transition metal, which passed, and by 20 (24%) in 14 with one, which missed. Its 16 rates of abstraction are off threefold on average, which passed. Its 12 other rates are off twentyfold, and their changes between like cases by 106%, which missed. The worst are its only two of transition metals: Ti(NMe2)4 with NH3 is ten million times too slow, for no known reason, and Fe(CO)4 with H2, which changes spin, 20,000 times too fast. Its 20 activation energies are off by 7 kJ/mol (42%), which missed. In that order CCSD(T), which lacks that Ti case, is off by 6%, 16%, elevenfold, eightfold and 21%. Four more cases have no calculated rate. Nearly all the rates are of silanes and germanes, and none is of Mo, W, Ru, Rh or Ir, nor of an exchange between centres, a silylation, an addition to an oxo or a transfer of O.", "In 47 random cases with a rate, most of them small, a separate search from other random starts gave one over ten times higher in 1 (2%), by 300,000 times, and over ten times lower in 2.", "DFT refines only the potential's lowest saddle for a stage, unless that fails. "], "molecules": {"Pt(acac)2": {"spin": "singlet", "charges_e": ["Pt +0.34"], "dipole_D": 0.0, "symmetry_number": 4}, "NH3": {"spin": "singlet", "reacting_bonds": ["N–H 1.01 Å, order 1.00"], "charges_e": ["N -0.33"], "dipole_D": 1.7, "symmetry_number": 3}, "PtH(acac)2(NH2)": {"spin": "singlet", "reacting_bonds": ["Pt–N 1.98 Å, order 0.97", "Pt–H 1.53 Å, order 0.93"], "charges_e": ["Pt +0.59"], "dipole_D": 2.64, "symmetry_number": 1}}, "the_parted_bond_in_the_product": "N–H 2.52 Å, order 0.00", "reaction_enthalpy_at_298_K_kJ_mol": {"ωB97M-V": 96.5, "PW6B95-D3(BJ)": 104.0, "PBE0-D3(BJ)": 90.3, "r²SCAN-D4": 65.5, "range": "38.5 kJ/mol, 43% of their mean size", "signs": "agree"}, "of_which_zero_point_kJ_mol": 3.9, "reaction_entropy_at_298_K_J_mol_K": -135.0, "ωB97M-V_reaction_free_energy_at_1_bar_kJ_mol": {"100 °C": 147.2, "200 °C": 161.0, "300 °C": 174.7, "400 °C": 188.2}, "paths": [{"whole_spin": "singlet", "tries": 184, "path": "The lowest found. A lower one may exist.", "stages": [{"saddle_between": "the reactants' complex and the product, by descents on the potential, whose saddle is like this one", "imaginary_mode_cm-1": "1233i", "enthalpy_over_the_free_reactants_at_298_K_kJ_mol": {"ωB97M-V": 170.1, "PBE0-D3(BJ)": 162.9, "r²SCAN-D4": 145.5, "range": "24.6 kJ/mol, 15% of their mean size", "signs": "agree"}, "of_which_zero_point_kJ_mol": -5.3, "entropy_at_298_K_J_mol_K": -130.4, "parting": ["N–H 1.47 Å, order 0.27"], "forming": ["Pt–N 2.01 Å, order 0.85", "Pt–H 1.58 Å, order 0.70"], "charge_on_the_first_reactants_atoms_e": 0.02, "structure_Å": "Pt 0.00 0.00 0.00; C 2.61 -2.39 2.36; H 2.79 -2.46 3.44; H 2.27 -3.37 1.98; H 3.55 -2.15 1.84; C 1.57 -1.35 2.02; O 1.38 -1.22 0.76; C 0.93 -0.65 3.04; H 1.23 -0.90 4.06; C -0.05 0.36 2.90; C -0.61 1.02 4.14; H -1.70 0.86 4.16; H -0.16 0.63 5.06; H -0.43 2.10 4.08; O -0.53 0.79 1.82; C -3.37 2.22 -1.33; H -3.06 3.16 -0.83; H -4.46 2.11 -1.26; H -3.08 2.31 -2.39; C -2.62 1.07 -0.70; O -1.34 1.20 -0.84; C -3.35 0.05 -0.10; H -4.43 0.18 -0.13; C -2.89 -1.16 0.53; C -3.98 -2.09 1.04; H -4.55 -1.59 1.83; H -3.52 -3.01 1.44; H -4.68 -2.34 0.23; O -1.71 -1.51 0.69; N 0.69 -0.48 -1.83; H -0.06 -0.39 -2.51; H 1.08 -1.41 -1.80; H 1.10 0.62 -0.95"}]}], "rates": {"°C": [100, 200, 300, 400], "log10_rate_constant_cm3_per_molecule_and_s": {"ωB97M-V": [-36.6, -31.6, -28.3, -25.9], "PBE0-D3(BJ)": [-35.6, -30.8, -27.6, -25.3], "r²SCAN-D4": [-33.1, -28.9, -26.0, -24.0], "range": [3.5, 2.7, 2.3, 1.9]}, "ωB97M-V_log10_chance_per_collision": [-27.3, -22.4, -19.1, -16.7], "ωB97M-V_limited_at_300_°C_by": "a saddle", "ωB97M-V_tunnelling_factor_at_the_highest_saddle": [3.1, 1.9, 1.5, 1.4]}, "doubts": ["A single product has to lose its energy in collisions, so at a reactor's low pressure the rate can be far lower, or the product may fall apart in another way.", "Some of these results are doubtful; see the notes after them."], "notes_on_the_results": {"doubts": ["In ωB97X-D3(BJ) PtH(acac)2(NH2) has a singlet form at least 104 kJ/mol lower, in which a new H–N bond has formed and a ligand has left the Pt, so it may not last.", "The singlet saddle didn't converge in PW6B95-D3(BJ)."]}, "run_times": ["search over shapes, conformers and spins, with the learned potential OrbMol-v2, 2 runs (29 to 33 atoms): 145 to 277 s each on 16 vCPUs (AMD EPYC).", "ωB97X-D3(BJ) relaxations and vibrations, and single points in four functionals, in PySCF, 2 runs (29 to 33 atoms): 3,255 to 7,407 s each on 16 vCPUs (AMD EPYC).", "search over shapes, conformers and spins, with the learned potential OrbMol-v2 (4 atoms): 12 s on 4 vCPUs (AMD EPYC).", "ωB97X-D3(BJ) relaxations and vibrations, and single points in four functionals, in PySCF (4 atoms): 16 s on 4 vCPUs (AMD EPYC).", "search for a reaction's path, with the learned potential OrbMol-v2, 2 runs (33 atoms): 1,319 to 1,339 s each on 16 vCPUs (AMD EPYC).", "ωB97X-D3(BJ) saddle search and vibrations, and single points in four functionals, in PySCF (33 atoms): 11,946 s on 16 vCPUs (AMD EPYC)."]}